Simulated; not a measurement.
{"subject": "Diffusion of N along the coincidence interface of Rh(111) with Ta-terminated WC-type TaN(0001)", "series": ["Solutes and the host's own atoms diffusing along the coincidence interface of Rh(111) with Ta-terminated WC-type TaN(0001), in which the moving element changes", "Diffusion of N along interfaces of Rh (fcc), in which the liner or cap changes"], "method": "Plane-wave PAW r²SCAN, at a cutoff of 510 eV, with no spin–orbit coupling, zero-point energy, tunnelling or entropy. The periodic cell has 187 sites and one defect, 10.7 Å from its images. Its size is fixed, as are the atoms at its second interface, 13.3 Å away through the Rh and 10.9 Å on the other side. The perfect crystal's cell has 108 sites, and meshes that are about as dense. A learned potential proposed the defect's forms and the hops between them, some of several atoms at once, from 4.5 Å into the Rh, where heights are negative, to 1.0 Å beyond the interface. The guest wasn't tried on the sites of the TaN or inside that, where it may lie lower. An optimiser of ours then relaxed on r²SCAN's forces the forms that might be lowest, and the forms and saddles of the lowest routes, aiming at 0.03 eV/Å, on 4 k-points and with a Gaussian smearing of 0.25 eV. Those runs had no spin. Hops in which atoms pass from site to site in a ring round the cell were left out. Each relaxed hop was traced from end to end, in steps that move no atom by more than about 1 Å, so a short one may have no points but its ends and its top. No frequencies were calculated. Each energy is a single point on 25 k-points, with a search for lower electronic states, extrapolated from a smearing of 0.15 eV. There the program solves a few k-points and interpolates to the rest, and the search's trials take a coarser mesh. The other methods are such single points on r²SCAN's deciding structures, on 25 k-points, scaled to their own volume of Rh: PBEsol (480 eV, lengths × 0.9943) and RPBE (480 eV, lengths × 1.0142). Lengths, charges and moments are r²SCAN's. A route is a chain of hops that carries N on without end, at least partly along the named direction, and its migration barrier is its highest point over that defect's lowest form. Each activation energy counts from the lowest state in its own cell, so where the interface binds the mover it can have a higher one than the crystal and still carry more. An activation energy adds the cost of forming that defect from the lowest state of N in the same cell, with the host's atoms taken from or given to the perfect crystal. N was made to travel only as an interstitial.", "known_errors": "In random cases without a gap, a second search, twice as hard and on another potential, changed the easiest direction's value by 0.03 eV on average (2% of the mean value), and by over 0.1 eV in 4 of 32, and the other direction's by 0.02 eV on average (1% of the mean value), and by over 0.1 eV in 3 of 32. In tests, mostly of metals' grain boundaries, a new search in a cell of about twice the area changed the easiest direction's value by 0.15 eV on average (8% of the mean value), and by over 0.1 eV in 7 of 12, and the other direction's by 0.13 eV on average (6% of the mean value), and by over 0.1 eV in 3 of 11. One ordered boundary or interface at 0 K isn't a real one, which is more disordered and has many routes.", "lab_check": "This sort missed its lab check, of activation energies along wires' interfaces. Differences between liners or caps were off by 0.39 eV, or 128% of their measured size. Real liners and caps are often amorphous, and ours are crystals.", "clean_interface": {"method": "r²SCAN", "surface_cells_of_wire_and_partner": [16, 13], "angle_between_their_shortest_lattice_vectors_deg": 13.9, "wire_strain_percent": 0, "partner_principal_strains_percent": [1.5, 1.5], "wire_thickness_A": 13.3, "partner_thickness_A": 10.9, "wire_atoms_in_a_full_layer": 16, "wire_atoms_added_at_the_interface": 0, "wires_outer_layers": [{"atoms": 16, "spacing_from_the_partners_first_layer_A": 2.23}], "pairs_across_the_interface": {"Rh-N": {"shortest_A": 3.6}, "Rh-Ta": {"shortest_A": 2.46, "within_3.74_A": {"pairs_per_nm2": 54.0, "mean_A": 2.97}}}, "work_of_separation_J_m2": 5.8, "work_of_parting_one_layer_within_the_wire_J_m2": 3.48, "found_by": "learned potentials' searches over translations and the number of the wire's atoms, with the lowest forms relaxed in r²SCAN. The orientation and termination were chosen, and the interface was kept sharp."}, "in_the_perfect_crystal": [{"defect": "N on a site", "searched": {"PET-MAD": {"starts": 5, "forms": 2}, "r²SCAN": {"forms": 2}}, "forms": [{"form": "A", "N": {"neighbours_A": {"Rh": [1.96, 1.97, 1.97, 1.97, 1.97]}, "next_atom_beyond_those_A": 3.33, "Voronoi_volume_A3": 10.8, "from_the_nearest_Rh_site_A": 1.89, "Bader_charge_e": -0.85}, "over_the_lowest_form_eV": {"r²SCAN": 0.0}}], "lowest_form_over_the_lowest_state_of_N_here_eV": {"r²SCAN": 0.94, "PBEsol": 1.16, "RPBE": 0.86}}, {"defect": "N as an interstitial", "searched": {"PET-MAD": {"starts": 23, "forms": 2, "paths": 8}, "r²SCAN": {"forms": 2, "paths": 1}}, "forms": [{"form": "A", "N": {"neighbours_A": {"Rh": [2.0, 2.0, 2.0, 2.0, 2.0, 2.0]}, "next_atom_beyond_those_A": 3.35, "Voronoi_volume_A3": 8.0, "Bader_charge_e": -0.91}, "over_the_lowest_form_eV": {"r²SCAN": 0.0}}, {"form": "B", "N": {"neighbours_A": {"Rh": [1.86, 1.86, 1.86, 1.86]}, "next_atom_beyond_those_A": 3.18, "Voronoi_volume_A3": 9.7, "Bader_charge_e": -0.79}, "over_the_lowest_form_eV": {"r²SCAN": 0.11}}], "lowest_form_over_the_lowest_state_of_N_here_eV": {"r²SCAN": 0.0, "PBEsol": 0.0, "RPBE": 0.0}, "main_hops": [{"hop": 1, "between_forms": ["A", "B"], "atoms_that_move_A": [["N", 1.64]], "N_at_the_top": {"neighbours_A": {"Rh": [1.82, 1.82, 1.82]}, "next_atom_beyond_those_A": 2.45, "Voronoi_volume_A3": 9.1, "Bader_charge_e": -0.81}, "top_over_its_two_ends_eV": {"r²SCAN": [1.24, 1.13]}, "top_over_the_lowest_form_eV": {"r²SCAN": 1.24}}], "lowest_route_in_any_direction": {"hops_in_a_repeat": 2, "repeat_A": 2.69, "highest_hop": 1, "migration_barrier_eV": {"r²SCAN": 1.24, "PBEsol": 1.4, "RPBE": 1.13}}}], "at_the_interface": [{"defect": "N on a site", "searched": {"PET-MAD": {"starts": 28, "forms": 13}, "r²SCAN": {"forms": 1}}, "forms": [{"form": "A", "N": {"height_A": -0.05, "neighbours_A": {"Rh": [2.01, 2.12], "Ta": [2.02, 2.08, 2.09]}, "next_atom_beyond_those_A": 2.65, "Voronoi_volume_A3": 11.9, "from_the_nearest_Rh_site_A": 1.75, "Bader_charge_e": -1.38}, "over_the_lowest_form_eV": {"r²SCAN": 0.0}}], "lowest_form_over_the_lowest_state_of_N_here_eV": {"r²SCAN": 1.19, "PBEsol": 1.15, "RPBE": 1.09}}, {"defect": "N as an interstitial", "searched": {"PET-MAD": {"starts": 133, "forms": 43, "paths": 101}, "r²SCAN": {"forms": 10, "paths": 10, "further_tops_looked_at": 3}}, "forms": [{"form": "A", "N": {"height_A": 0.27, "neighbours_A": {"Ta": [2.05, 2.05, 2.05], "Rh": [2.25, 2.25, 2.26]}, "next_atom_beyond_those_A": 2.88, "Voronoi_volume_A3": 10.4, "Bader_charge_e": -1.45}, "over_the_lowest_form_eV": {"r²SCAN": 0.0}}, {"form": "B", "N": {"height_A": 0.52, "neighbours_A": {"Ta": [1.95, 1.98, 1.99], "Rh": [2.02]}, "next_atom_beyond_those_A": 2.62, "Voronoi_volume_A3": 10.3, "Bader_charge_e": -1.43}, "over_the_lowest_form_eV": {"r²SCAN": 0.69}}, {"form": "C", "N": {"height_A": 0.62, "neighbours_A": {"Ta": [1.93, 1.95, 1.96], "Rh": [1.98]}, "next_atom_beyond_those_A": 2.64, "Voronoi_volume_A3": 10.1, "Bader_charge_e": -1.44}, "over_the_lowest_form_eV": {"r²SCAN": 0.77}}, {"form": "D", "N": {"height_A": 0.02, "neighbours_A": {"Rh": [1.99, 2.04, 2.2], "Ta": [2.04, 2.05, 2.12]}, "next_atom_beyond_those_A": 2.63, "Voronoi_volume_A3": 8.9, "Bader_charge_e": -1.39}, "over_the_lowest_form_eV": {"r²SCAN": 0.89}}, {"form": "E", "N": {"height_A": 0.14, "neighbours_A": {"Rh": [1.92, 2.1], "Ta": [1.97, 1.99, 2.1]}, "next_atom_beyond_those_A": 2.54, "Voronoi_volume_A3": 9.3, "Bader_charge_e": -1.38}, "over_the_lowest_form_eV": {"r²SCAN": 1.13}}, {"form": "F", "N": {"height_A": 0.11, "neighbours_A": {"Rh": [1.95, 2.15], "Ta": [2.0, 2.03, 2.05]}, "next_atom_beyond_those_A": 2.55, "Voronoi_volume_A3": 9.4, "Bader_charge_e": -1.38}, "over_the_lowest_form_eV": {"r²SCAN": 1.15}}, {"form": "G", "N": {"height_A": 0.55, "neighbours_A": {"Ta": [1.95, 1.98, 1.98], "Rh": [2.0]}, "next_atom_beyond_those_A": 2.55, "Voronoi_volume_A3": 9.7, "Bader_charge_e": -1.42}, "over_the_lowest_form_eV": {"r²SCAN": 1.17}}], "lowest_form_over_the_lowest_state_of_N_here_eV": {"r²SCAN": 0.0, "PBEsol": 0.0, "RPBE": 0.0}, "main_hops": [{"hop": 1, "between_forms": ["D", "C"], "atoms_that_move_A": [["N", 1.66]], "N_at_the_top": {"height_A": 0.15, "neighbours_A": {"Ta": [1.96, 1.99], "Rh": [1.98, 2.13]}, "next_atom_beyond_those_A": 2.39, "Voronoi_volume_A3": 9.6, "Bader_charge_e": -1.37}, "top_over_its_two_ends_eV": {"r²SCAN": [0.8, 0.92]}, "top_over_the_lowest_form_eV": {"r²SCAN": 1.69}}, {"hop": 2, "between_forms": ["B", "D"], "atoms_that_move_A": [["N", 1.78]], "N_at_the_top": {"height_A": 0.3, "neighbours_A": {"Rh": [1.94], "Ta": [1.95, 1.95]}, "next_atom_beyond_those_A": 2.31, "Voronoi_volume_A3": 9.7, "Bader_charge_e": -1.39}, "top_over_its_two_ends_eV": {"r²SCAN": [1.03, 0.82]}, "top_over_the_lowest_form_eV": {"r²SCAN": 1.71}}, {"hop": 3, "between_forms": ["C", "E"], "atoms_that_move_A": [["N", 1.68]], "N_at_the_top": {"height_A": 0.17, "neighbours_A": {"Rh": [1.92, 2.03], "Ta": [1.92, 1.95]}, "next_atom_beyond_those_A": 2.65, "Voronoi_volume_A3": 9.8, "Bader_charge_e": -1.37}, "top_over_its_two_ends_eV": {"r²SCAN": [1.25, 0.89]}, "top_over_the_lowest_form_eV": {"r²SCAN": 2.02}}, {"hop": 4, "between_forms": ["F", "G"], "atoms_that_move_A": [["N", 1.93]], "N_at_the_top": {"height_A": 0.43, "neighbours_A": {"Ta": [1.9, 1.91], "Rh": [1.91]}, "next_atom_beyond_those_A": 2.48, "Voronoi_volume_A3": 10.4, "Bader_charge_e": -1.38}, "top_over_its_two_ends_eV": {"r²SCAN": [0.99, 0.97]}, "top_over_the_lowest_form_eV": {"r²SCAN": 2.13}}], "lowest_route_along_[-101]": {"hops_in_a_repeat": 10, "repeat_A": {"[-101]": 5.38, "[1-21]": 9.31}, "highest_hop": 4, "migration_barrier_eV": {"r²SCAN": 2.13, "PBEsol": 2.13, "RPBE": 1.86}}, "lowest_route_along_[1-21]": {"hops_in_a_repeat": 10, "repeat_A": {"[-101]": 5.38, "[1-21]": 9.31}, "highest_hop": 4, "migration_barrier_eV": {"r²SCAN": 2.13, "PBEsol": 2.13, "RPBE": 1.86}}}], "result": {"in the perfect crystal": {"carried_in_r²SCAN_by": "N as an interstitial", "activation_energy_eV": {"r²SCAN": 1.24, "PBEsol": 1.4, "RPBE": 1.13}}, "along [-101]": {"carried_in_r²SCAN_by": "N as an interstitial", "activation_energy_eV": {"r²SCAN": 2.13, "PBEsol": 2.13, "RPBE": 1.86}}, "along [1-21]": {"carried_in_r²SCAN_by": "N as an interstitial", "activation_energy_eV": {"r²SCAN": 2.13, "PBEsol": 2.13, "RPBE": 1.86}}, "segregation_energy_eV_negative_if_bound": {"r²SCAN": -2.34, "PBEsol": -2.1, "RPBE": -2.1}, "easiest_top_over_the_lowest_state_in_the_perfect_crystal_eV": {"r²SCAN": -0.2, "PBEsol": 0.03, "RPBE": -0.24}, "easiest_direction_less_the_perfect_crystal_eV": {"r²SCAN": 0.9, "PBEsol": 0.74, "RPBE": 0.72}, "agreement": "The methods agree on the sign. In r²SCAN, PBEsol and RPBE the activation energy is higher along the interface. They span 0.18 eV, or 20% of the largest.", "with_the_segregation_energy_counted": {"about": "That difference plus the segregation energy is the change in the activation energy of the flux of N, while it's dilute and in equilibrium with the perfect crystal. A strongly bound one soon fills its sites, and then gains less.", "easiest_direction_less_the_perfect_crystal_eV": {"r²SCAN": -1.44, "PBEsol": -1.37, "RPBE": -1.37}, "agreement": "The methods agree on the sign. In r²SCAN, PBEsol and RPBE that flux has a lower activation energy along the interface. They span 0.07 eV, or 5% of the largest."}, "log10_rates": {"about": "The common logarithm of (kT/h) exp(−E/kT), per second, with that activation energy as E. The prefactor is assumed, and entropies and correlation are left out, so it may be off by a few powers of ten.", "at_100_C": {"easiest direction": {"r²SCAN": -15.9, "PBEsol": -15.9, "RPBE": -12.2, "spread": 3.7}, "perfect crystal": {"r²SCAN": -3.9, "PBEsol": -6.0, "RPBE": -2.4, "spread": 3.6}}, "at_400_C": {"easiest direction": {"r²SCAN": -2.8, "PBEsol": -2.8, "RPBE": -0.8, "spread": 2.0}, "perfect crystal": {"r²SCAN": 3.9, "PBEsol": 2.7, "RPBE": 4.7, "spread": 2.0}}}}, "structures": {"of": "N as an interstitial, at the interface, relaxed in r²SCAN", "cell_A": [[10.7495, 0.0, 0.0], [-5.3747, 9.3093, 0.0], [-5.3747, 3.1031, 24.1894]], "interface_at_z_A": 12.09, "symbols": "Rh Rh Rh Rh Rh Rh Rh Rh Rh Rh Rh Rh Rh Rh Rh Rh N N N N N N N N N N N N N Ta Ta Ta Ta Ta Ta Ta Ta Ta Ta Ta Ta Ta Rh Rh Rh Rh Rh Rh Rh Rh Rh Rh Rh Rh Rh Rh Rh Rh Rh Rh Rh Rh Rh Rh Rh Rh Rh Rh Rh Rh Rh Rh Rh Rh Rh Rh Rh Rh Rh Rh Rh Rh Rh Rh Rh Rh Rh Rh Rh Rh Rh Rh Rh Rh Rh Rh Rh Rh Rh Rh Rh Rh Rh Rh Rh Rh Rh Rh Rh Rh Rh Rh Rh Rh Rh Rh Rh Rh Rh Rh Rh Rh Ta Ta Ta Ta Ta Ta Ta Ta Ta Ta Ta Ta Ta N N N N N N N N N N N N N Ta Ta Ta Ta Ta Ta Ta Ta Ta Ta Ta Ta Ta N N N N N N N N N N N N N Ta Ta Ta Ta Ta Ta Ta Ta Ta Ta Ta Ta Ta N", "lowest_form_A": [[0.38, 0.38, 0.05], [-6.38, 5.85, 24.04], [-7.96, 8.1, 24.03], [-3.88, 7.31, 0.05], [3.0, 0.16, 0.05], [-3.61, 5.72, 24.09], [-5.05, 8.05, 24.04], [-6.5, 10.25, 24.09], [0.36, 3.27, 24.04], [-1.03, 5.54, 24.03], [-2.44, 8.08, 24.04], [-3.77, 10.33, 24.04], [3.1, 3.51, 24.03], [1.62, 5.72, 23.97], [0.14, 8.04, 24.04], [-1.14, 10.49, 24.09], [-4.19, 4.28, 20.4], [-6.25, 6.43, 20.37], [3.67, 3.55, 20.37], [2.47, 8.57, 20.37], [1.62, 5.72, 20.35], [0.8, 2.88, 20.37], [0.4, 10.71, 20.4], [-0.43, 7.85, 20.37], [-1.28, 5.03, 20.37], [-7.46, 11.48, 20.4], [-2.5, 10.01, 20.39], [-3.35, 7.15, 20.39], [-5.4, 9.31, 20.39], [-2.53, 3.9, 21.87], [-4.65, 5.93, 21.86], [5.28, 3.03, 21.87], [-6.62, 8.07, 21.86], [3.23, 5.2, 21.83], [-2.97, 11.68, 21.86], [-8.63, 10.22, 21.87], [1.27, 7.37, 21.83], [0.37, 4.59, 21.83], [-5.81, 11.04, 21.86], [-0.8, 9.49, 21.86], [-1.66, 6.72, 21.86], [-3.75, 8.82, 21.84], [-3.75, 8.82, 2.24], [0.29, 1.9, 2.17], [-1.1, 4.19, 2.13], [-2.46, 6.49, 2.17], [-1.02, 8.79, 2.17], [3.0, 1.8, 2.17], [1.64, 4.17, 2.11], [0.28, 6.48, 2.11], [1.66, 8.84, 2.13], [5.68, 1.82, 2.13], [4.31, 4.12, 2.13], [2.96, 6.5, 2.11], [4.33, 8.88, 2.17], [8.35, 1.88, 2.13], [6.97, 4.15, 2.13], [5.6, 6.47, 2.17], [-2.4, 8.04, 4.37], [1.63, 1.08, 4.37], [0.29, 3.42, 4.33], [-1.06, 5.73, 4.33], [0.3, 8.03, 4.33], [4.32, 1.05, 4.34], [2.96, 3.39, 4.33], [1.62, 5.72, 4.3], [2.97, 8.04, 4.33], [7.01, 1.06, 4.31], [5.64, 3.38, 4.31], [4.29, 5.71, 4.33], [-5.11, 8.04, 4.37], [-1.06, 1.08, 4.34], [-2.4, 3.41, 4.31], [-3.77, 5.72, 4.34], [-1.04, 7.28, 6.54], [-2.41, 9.61, 6.54], [1.61, 2.63, 6.54], [0.29, 4.95, 6.54], [1.63, 7.25, 6.54], [0.28, 9.6, 6.5], [4.29, 2.63, 6.5], [2.95, 4.95, 6.54], [4.3, 7.25, 6.54], [2.96, 9.57, 6.5], [7.0, 2.62, 6.46], [5.65, 4.94, 6.5], [-3.74, 7.27, 6.53], [-5.1, 9.59, 6.53], [-1.06, 2.62, 6.5], [-2.38, 4.96, 6.5], [0.27, 6.49, 8.76], [-1.09, 8.86, 8.73], [2.94, 1.86, 8.71], [1.63, 4.16, 8.76], [2.97, 6.5, 8.76], [1.58, 8.82, 8.71], [5.62, 1.86, 8.61], [4.33, 4.21, 8.71], [-5.05, 6.5, 8.73], [4.31, 8.78, 8.71], [8.34, 1.8, 8.61], [-3.71, 4.19, 8.61], [-2.38, 6.51, 8.71], [-3.75, 8.82, 8.72], [0.26, 1.8, 8.73], [-1.04, 4.13, 8.71], [1.62, 5.72, 11.12], [0.17, 8.02, 11.03], [-1.09, 10.49, 10.97], [3.08, 3.52, 11.07], [4.34, 5.82, 11.03], [2.8, 8.08, 11.07], [1.56, 10.36, 10.74], [5.68, 3.45, 10.74], [-3.64, 5.69, 10.96], [-5.07, 8.03, 11.0], [-6.52, 10.29, 10.96], [-2.36, 3.34, 10.74], [-1.01, 5.56, 11.06], [-2.41, 8.08, 11.0], [-3.78, 10.36, 11.01], [0.36, 3.31, 11.03], [-2.44, 3.97, 13.18], [-4.63, 5.95, 13.22], [5.17, 3.08, 13.18], [-6.59, 8.05, 13.22], [3.23, 5.22, 13.26], [2.37, 2.36, 13.22], [2.14, 10.11, 13.18], [1.26, 7.36, 13.26], [0.39, 4.58, 13.26], [-0.43, 1.71, 13.22], [-0.83, 9.5, 13.22], [-1.66, 6.75, 13.22], [-3.75, 8.82, 13.21], [-4.18, 4.3, 14.67], [4.5, 6.43, 14.71], [3.66, 3.56, 14.72], [2.48, 8.56, 14.72], [1.62, 5.72, 14.74], [0.8, 2.87, 14.71], [0.37, 10.71, 14.67], [-0.43, 7.86, 14.71], [-1.26, 5.04, 14.72], [-2.07, 2.14, 14.67], [-2.51, 10.01, 14.68], [-3.34, 7.15, 14.68], [-5.4, 9.3, 14.68], [-2.52, 3.81, 16.08], [-4.58, 5.95, 16.1], [5.34, 3.08, 16.08], [-6.64, 8.1, 16.1], [3.28, 5.24, 16.12], [2.45, 2.37, 16.1], [2.04, 10.26, 16.08], [1.22, 7.39, 16.12], [0.38, 4.53, 16.12], [-5.82, 10.98, 16.1], [-0.85, 9.54, 16.1], [-1.69, 6.68, 16.1], [-3.75, 8.82, 16.1], [-4.17, 4.28, 17.53], [-6.23, 6.43, 17.54], [3.7, 3.56, 17.54], [2.46, 8.59, 17.54], [1.62, 5.72, 17.54], [0.79, 2.85, 17.54], [0.39, 10.73, 17.53], [-0.44, 7.87, 17.54], [-1.28, 5.0, 17.54], [-7.48, 11.45, 17.53], [-2.51, 10.01, 17.54], [-3.34, 7.15, 17.54], [-5.4, 9.3, 17.54], [-2.52, 3.81, 18.98], [-4.59, 5.95, 18.97], [5.34, 3.08, 18.98], [-6.64, 8.11, 18.97], [3.28, 5.24, 18.97], [-2.92, 11.68, 18.97], [-8.7, 10.26, 18.98], [1.22, 7.39, 18.97], [0.38, 4.53, 18.97], [-5.82, 10.98, 18.97], [-0.85, 9.53, 18.97], [-1.69, 6.67, 18.97], [-3.75, 8.82, 18.97], [1.62, 11.92, 12.37]], "top_of_the_easiest_route_A": [[0.38, 0.38, 0.05], [-6.38, 5.85, 24.04], [-7.96, 8.1, 24.03], [-3.88, 7.31, 0.05], [3.0, 0.16, 0.05], [-3.61, 5.72, 24.09], [-5.05, 8.05, 24.04], [-6.5, 10.25, 24.09], [0.36, 3.27, 24.04], [-1.03, 5.54, 24.03], [-2.44, 8.08, 24.04], [-3.77, 10.33, 24.04], [3.1, 3.51, 24.03], [1.62, 5.72, 23.97], [0.14, 8.04, 24.04], [-1.14, 10.49, 24.09], [-4.19, 4.28, 20.4], [-6.25, 6.43, 20.37], [3.67, 3.55, 20.37], [2.47, 8.57, 20.37], [1.62, 5.72, 20.35], [0.8, 2.88, 20.37], [0.4, 10.71, 20.4], [-0.43, 7.85, 20.37], [-1.28, 5.03, 20.37], [-7.46, 11.48, 20.4], [-2.5, 10.01, 20.39], [-3.35, 7.15, 20.39], [-5.4, 9.31, 20.39], [-2.53, 3.9, 21.87], [-4.65, 5.93, 21.86], [5.28, 3.03, 21.87], [-6.62, 8.07, 21.86], [3.23, 5.2, 21.83], [-2.97, 11.68, 21.86], [-8.63, 10.22, 21.87], [1.27, 7.37, 21.83], [0.37, 4.59, 21.83], [-5.81, 11.04, 21.86], [-0.8, 9.49, 21.86], [-1.66, 6.72, 21.86], [-3.75, 8.82, 21.84], [-3.78, 8.79, 2.23], [0.26, 1.87, 2.17], [-1.13, 4.16, 2.12], [-2.49, 6.46, 2.15], [-1.04, 8.75, 2.16], [2.97, 1.77, 2.16], [1.6, 4.14, 2.12], [0.25, 6.46, 2.11], [1.64, 8.81, 2.13], [5.66, 1.78, 2.12], [4.28, 4.1, 2.12], [2.94, 6.48, 2.12], [4.3, 8.85, 2.16], [8.32, 1.85, 2.13], [6.94, 4.12, 2.12], [5.57, 6.45, 2.16], [-2.44, 7.98, 4.35], [1.58, 1.03, 4.35], [0.23, 3.37, 4.32], [-1.11, 5.68, 4.32], [0.25, 7.98, 4.32], [4.28, 1.0, 4.33], [2.92, 3.34, 4.32], [1.58, 5.68, 4.31], [2.93, 8.0, 4.33], [6.97, 1.01, 4.32], [5.6, 3.34, 4.31], [4.25, 5.66, 4.32], [-5.15, 8.0, 4.36], [-1.11, 1.04, 4.34], [-2.46, 3.36, 4.31], [-3.81, 5.67, 4.32], [-1.11, 7.21, 6.53], [-2.47, 9.53, 6.5], [1.54, 2.57, 6.5], [0.2, 4.89, 6.52], [1.56, 7.2, 6.54], [0.22, 9.53, 6.51], [4.24, 2.56, 6.48], [2.9, 4.89, 6.5], [4.25, 7.19, 6.52], [2.9, 9.51, 6.5], [6.94, 2.55, 6.48], [5.6, 4.88, 6.48], [-3.8, 7.2, 6.51], [-5.16, 9.53, 6.52], [-1.14, 2.55, 6.5], [-2.45, 4.89, 6.5], [0.19, 6.41, 8.75], [-1.17, 8.78, 8.72], [2.85, 1.76, 8.64], [1.51, 4.11, 8.64], [2.91, 6.43, 8.75], [1.52, 8.73, 8.71], [5.54, 1.79, 8.65], [4.25, 4.14, 8.64], [-5.12, 6.42, 8.7], [4.24, 8.72, 8.7], [8.24, 1.7, 8.66], [-3.79, 4.09, 8.65], [-2.46, 6.43, 8.71], [-3.83, 8.75, 8.69], [0.18, 1.72, 8.7], [-1.14, 4.05, 8.72], [1.51, 5.69, 11.05], [0.06, 7.92, 11.05], [-1.22, 10.4, 10.91], [2.85, 3.38, 10.67], [4.29, 5.7, 10.95], [2.75, 7.96, 11.03], [1.38, 10.26, 10.85], [5.59, 3.35, 10.82], [-3.72, 5.57, 10.93], [-5.15, 7.93, 10.99], [-6.62, 10.18, 10.96], [-2.5, 3.17, 10.86], [-1.11, 5.47, 11.07], [-2.5, 7.98, 10.98], [-3.9, 10.25, 11.0], [0.21, 3.23, 10.98], [-2.51, 3.94, 13.2], [-4.59, 5.99, 13.22], [5.19, 3.12, 13.24], [-6.6, 8.22, 13.2], [3.34, 5.47, 13.3], [2.38, 2.09, 13.22], [2.11, 10.33, 13.2], [1.27, 7.42, 13.24], [0.4, 4.59, 13.21], [-0.46, 1.75, 13.19], [-0.76, 9.51, 13.2], [-1.63, 6.74, 13.22], [-3.77, 8.73, 13.2], [-4.17, 4.32, 14.67], [4.55, 6.5, 14.74], [3.77, 3.61, 14.83], [2.48, 8.64, 14.7], [1.65, 5.76, 14.72], [0.84, 2.86, 14.68], [0.41, 10.76, 14.66], [-0.4, 7.88, 14.71], [-1.23, 5.04, 14.68], [-2.07, 2.2, 14.68], [-2.47, 9.98, 14.72], [-3.31, 7.16, 14.71], [-5.39, 9.33, 14.69], [-2.49, 3.84, 16.09], [-4.56, 5.98, 16.11], [5.37, 3.11, 16.12], [-6.63, 8.15, 16.11], [3.3, 5.26, 16.13], [2.48, 2.4, 16.1], [2.06, 10.29, 16.09], [1.23, 7.42, 16.11], [0.41, 4.55, 16.1], [-5.8, 11.0, 16.09], [-0.83, 9.55, 16.1], [-1.66, 6.69, 16.1], [-3.73, 8.83, 16.1], [-4.15, 4.3, 17.55], [-6.22, 6.46, 17.55], [3.71, 3.58, 17.55], [2.47, 8.61, 17.54], [1.63, 5.73, 17.54], [0.81, 2.87, 17.53], [0.4, 10.74, 17.55], [-0.43, 7.88, 17.54], [-1.26, 5.02, 17.53], [-7.46, 11.47, 17.54], [-2.49, 10.02, 17.54], [-3.33, 7.16, 17.54], [-5.39, 9.32, 17.54], [-2.51, 3.82, 18.98], [-4.58, 5.96, 18.98], [5.35, 3.09, 18.99], [-6.64, 8.12, 18.98], [3.28, 5.24, 18.97], [-2.92, 11.69, 18.97], [-8.7, 10.27, 18.98], [1.22, 7.4, 18.97], [0.39, 4.54, 18.96], [-5.81, 10.99, 18.97], [-0.84, 9.54, 18.98], [-1.68, 6.68, 18.97], [-3.74, 8.83, 18.98], [2.87, 3.79, 12.53]]}, "run_times": ["search for forms and paths on the learned potential PET-MAD, 15 runs (108 to 188 atoms): 2 to 1,289 s each on 8 vCPUs (AMD EPYC, AMD EPYC 9755, Intel Xeon).", "search for forms and paths on the learned potential PET-MAD, 2 runs (108 to 188 atoms): 20 to 2,386 s each on 16 vCPUs (AMD EPYC, Intel Xeon 6975P-C).", "r²SCAN relaxations of forms, paths and saddles in the DFT code, 25 runs (187 to 188 atoms): 173 to 9,800 s each on 16 vCPUs (AMD EPYC, Intel Xeon).", "r²SCAN single point, with a search for lower electronic states, in the DFT code, 17 runs (108 to 188 atoms): 38 to 131 s each on one H100.", "PBEsol stresses of the perfect crystal, for its lattice, in the DFT code (1 atoms): 6 s on 16 vCPUs (AMD EPYC).", "PBEsol single point, with a search for lower electronic states, in the DFT code, 4 runs (108 to 188 atoms): 25 to 49 s each on one H100.", "RPBE stresses of the perfect crystal, for its lattice, in the DFT code (1 atoms): 5 s on 16 vCPUs (AMD EPYC).", "RPBE single point, with a search for lower electronic states, in the DFT code, 4 runs (108 to 188 atoms): 34 to 56 s each on one H100.", "r²SCAN single point, with a search for lower electronic states, in the DFT code (187 atoms): 94 s on one H200.", "PBEsol single point, with a search for lower electronic states, in the DFT code, 2 runs (108 to 187 atoms): 21 to 45 s each on one H200.", "RPBE single point, with a search for lower electronic states, in the DFT code, 2 runs (108 to 187 atoms): 22 to 50 s each on one H200.", "r²SCAN relaxations of forms, paths and saddles in the DFT code, 4 runs (108 to 109 atoms): 277 to 418 s each on 8 vCPUs (AMD EPYC, Intel Xeon).", "force constants on the learned potential PET-MAD, from which DFT's optimiser starts (108 atoms): 39 s on 8 vCPUs (AMD EPYC 9755).", "r²SCAN relaxations of forms, paths and saddles in the DFT code (108 atoms): 15 s on one H100.", "PBEsol single point, with a search for lower electronic states, in the DFT code, 2 runs (109 atoms): 154 to 305 s each on 16 vCPUs (AMD EPYC).", "RPBE single point, with a search for lower electronic states, in the DFT code, 2 runs (109 atoms): 165 to 391 s each on 16 vCPUs (AMD EPYC, Intel Xeon)."]}